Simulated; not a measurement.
{"formula": "MnNb4Te8", "space_group": "P6_3/mmc", "property": "magnetic ground state among collinear orders", "method": {"name": "r²SCAN+rVV10", "program": "dft", "known_error": "On metals of V to Ni other than oxides and halides in our tests, it told rightly whether a magnet has a net moment or is an antiferromagnet in 82 of 96, made strong magnets' net moments 14% too large on average, and gave moments to 13 of 22 that have no magnetic order. Its competing phases and elements may have used any of our builds. Put on one zero, their energies agreed within 0.13 meV per atom in nine of ten, but about one magnetic run in fifty ended in another state."}, "notes": ["The moments are spins alone, and a site's is that within a sphere whose radius is about 0.4 of its atom's shortest bond.", "The values with spin–orbit coupling rest on a further run, with no atom moved and the spins started along c. All the others leave it out.", "Plain r²SCAN's moments in the antiferromagnetic metals that we tested were about right where the measured ones are large, but 1 to 2 μB too high where those are about 2 μB or less. Plain r²SCAN also gives moments, small or large, to many metals that have no magnetic order."], "caution": "Some of these results are doubtful; see the notes after them.", "structure": {"cell": {"a": 7.454, "c": 13.857}, "sites": [["Mn", "2a", 0, 0, 0], ["Nb", "2b", 0, 0, 0.25], ["Nb", "6h", 0.4853, 0.9706, 0.25], ["Te", "4f", "1/3", "2/3", 0.1093], ["Te", "12k", 0.1701, 0.3402, 0.6238]], "relaxed_in": "r²SCAN+rVV10", "starting_structure": "a guess, made by putting other elements into another crystal's structure, and relaxing or resizing it with learned potentials"}, "values": {"magnetic_order": "antiferromagnetic", "kind_of_order_is_decided_in_this_method": true, "net_moment_μB_per_formula_unit": 0.0, "site_moments_μB": {"Mn": [4.15, -4.15]}, "with_spin_orbit": {"sizes_of_spin_moments_μB": {"Mn": 4.15}}, "without_it_on_the_same_k_points": {"sizes_of_spin_moments_μB": {"Mn": 4.15}}, "list_of_orders": [{"order": "the ground state's order (spins opposed in all of the Mn–Mn pairs at 6.91 Å and none at 7.47 Å)", "energy_meV_per_magnetic_atom": -16.1}, {"order": "spins opposed in half of the Mn–Mn pairs at 6.91 Å and none at 7.47 Å", "energy_meV_per_magnetic_atom": -12.0}, {"order": "spins opposed in all of the Mn–Mn pairs at 6.91 Å and 2/3 at 7.47 Å", "energy_meV_per_magnetic_atom": -9.9}, {"order": "spins opposed in half of the Mn–Mn pairs at 6.91 Å and 2/3 at 7.47 Å", "energy_meV_per_magnetic_atom": -5.6}, {"order": "parallel spins", "energy_meV_per_magnetic_atom": 0}]}, "ground_state": {"method": "r²SCAN+rVV10", "program": "dft", "energy_above_hull_meV_per_atom": 0}, "notes_on_the_results": {"notes": ["By their coarse meshes of k-points, the list's energies can be several meV off.", "Spins are opposed in all of the Mn–Mn pairs at 6.93 Å and in none at 7.45 Å. The spins form alternating (001) layers, 6.9 Å apart. With its spins parallel, the net moment is 4.36 μB per formula unit, which counts the spin outside the spheres too.", "This is the lowest state found from eight collinear starts. The list's distances and energies, per Mn, are from rougher runs with fewer k-points, on the structure relaxed from parallel spins. With the two compared states relaxed and with the full k-points, this state lies 17.9 meV per Mn below parallel spins. The list leaves out further states, from −1.0 up."]}}